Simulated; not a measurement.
{"formula": "Fr3Br2Cl", "space_group": "P-3m1", "property": "Bader charges", "method": {"name": "r²SCAN+rVV10, with Bader's analysis of the density", "program": "our DFT code", "known_error": "In our tests on over 100 crystals, our DFT code's and VASP's mean charges of an element differed by 0.01 e in the median, and by about 0.3 e at most, in perchlorates, where our DFT code's match a calculation with all the electrons."}, "notes": ["A Bader charge is not an oxidation state: in a salt it's usually smaller, and in an alloy it also counts how the atoms share the space.", "Our own script averages the atoms' charges, and gives any maximum of the density on a bond between two like atoms of a non-metal or metalloid to those atoms.", "The values leave out spin–orbit coupling.", "The remaining notes are on the crystal's structure and ground state.", "Nearly all the compounds of Fr from which the hull is built are copies of like elements' compounds, so a missing competing phase is likelier than usual.", "The gap of a halide in r²SCAN+rVV10 is typically 25 to 35% too narrow, by our tests.", "With spin–orbit coupling a gap in r²SCAN+rVV10 is usually too narrow, so it needn't be nearer the real one than the gap without."], "values": {"mean_charges_e": {"Fr": 0.85, "Br": -0.84, "Cl": -0.87}, "mean_basin_volumes_Å3": {"Fr": 45.9, "Br": 48.2, "Cl": 40.0}}, "structure": {"cell": {"a": 5.136, "c": 12.593}, "sites": [["Fr", "1a", 0, 0, 0], ["Fr", "2d", "1/3", "2/3", 0.3449], ["Br", "2d", "1/3", "2/3", 0.8274], ["Cl", "1b", 0, 0, 0.5]], "relaxed_in": "r²SCAN+rVV10", "starting_structure": "a guess, made by putting other elements into another crystal's structure, with its cell estimated from like compounds, by learned potentials and a fit to DFT's volumes"}, "ground_state": {"method": "r²SCAN+rVV10", "program": "our DFT code", "energy_above_hull_meV_per_atom": 54, "magnetic_order": "none"}, "notes_on_the_results": {"notes": ["The basins leave out 5% of the cell, where the density is under 0.001 electrons per bohr³."]}, "run_times": {"this_property": ["Our DFT code, r²SCAN+rVV10 single point with Bader charges (6 atoms, 144 k-points): 27 s on 4 vCPUs (Intel Xeon)."]}}